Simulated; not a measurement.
{"formula": "YTiO3Br", "space_group": "C2/m", "property": "band gap", "method": {"name": "HSE06, without phonons or spin–orbit coupling, but for the values that name the coupling", "program": "dft"}, "notes": ["The change that spin–orbit coupling makes to the gap is from HSE06 made self-consistent with it.", "Coordinates of k are in the reciprocal axes of the conventional cell."], "values": {"band_gap_eV": 4.35, "gap_type": "direct", "valence_top_at": "zone-boundary point k = (1, 0, 0)", "conduction_bottom_at": "zone-boundary point k = (1, 0, 0)", "least_direct_gap_eV": 4.35, "band_gap_with_spin_orbit_eV": 4.2, "least_direct_gap_with_spin_orbit_eV": 4.2}, "structure": {"cell": {"a": 9.83, "b": 3.91, "c": 10.25, "beta": 106.34}, "sites": [["Y", "4i", 0.2236, 0, 0.2183], ["Ti", "4i", 0.3803, 0, 0.5658], ["O", "4i", 0.1691, 0, 0.4387], ["O", "4i", 0.3447, 0, 0.7348], ["O", "4i", 0.4241, 0, 0.381], ["Br", "4i", 0.109, 0, 0.9]], "relaxed_in": "r²SCAN", "starting_structure": "a guess, made by putting other elements into another crystal's structure, and relaxing or resizing it with learned potentials"}, "ground_state": {"method": "r²SCAN", "program": "dft", "energy_above_hull_meV_per_atom": 0, "band_gap_eV": 3.31, "magnetic_order": "none"}, "notes_on_the_results": {"on_the_method": {"known_error": "In our tests on 35 oxides of early transition metals to which it gave over 4 eV, HSE06's gap was always wider than the measured one, mostly an edge of absorption, by 1.0 eV on average."}}, "run_times": {"this_property": ["HSE06 single point with band energies (12 atoms, 30 k-points, bands at 6 k-points): 30 s on 16 vCPUs (Intel Xeon).", "r²SCAN+SOC single point with band energies (12 atoms, 36 k-points, with a search for the band edges over many further k-points): 15 s on 16 vCPUs (Intel Xeon).", "HSE06+SOC single point with band energies (12 atoms, 30 k-points, bands at 1 k-point): 80 s on 16 vCPUs (Intel Xeon).", "Together these used 33 vCPU-minutes."]}}